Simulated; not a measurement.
{"formula": "HfS2", "space_group": "P-3m1", "property": "a calculation that gave no result", "of": {"calculation": "a search for hops in a learned potential", "settings": {"ion": "S", "by": "interstitial"}}, "method": {"name": "a search for hops in a learned potential, for the crystal as relaxed in r²SCAN+rVV10", "program": "UPET 0.3.1, and the DFT code"}, "notes": ["The remaining notes are on the crystal's structure and ground state.", "A crystal with this formula and space group has been made, but this one began from another, predicted structure, and needn't have the same arrangement of atoms.", "The gap in r²SCAN+rVV10 is typically 20 to 30% too narrow, by our tests."], "caution": "The crystal's structure or ground state is in some doubt; see the notes after the results.", "structure": {"cell": {"a": 3.63, "c": 5.88}, "sites": [["Hf", "1a", 0, 0, 0], ["S", "2d", "1/3", "2/3", 0.2446]], "relaxed_in": "r²SCAN+rVV10", "starting_structure": "a guess, made by putting other elements into another crystal's structure, and relaxing or resizing it with learned potentials"}, "ground_state": {"method": "r²SCAN+rVV10", "program": "dft", "energy_above_hull_meV_per_atom": 0, "magnetic_order": "none"}, "notes_on_the_results": {"notes": ["No barrier is given for interstitial S, since the search in the learned potential failed to reach the saddle of a hop that may decide the barrier, and a second search, in PET-OMat, gave no sound path either. So DFT had no sound path to calculate. The search ran in the learned potential PET-MAD, in a supercell of 54 atoms that repeats every 10.9 Å, with the crystal's lattice held. The interstitial and its saddles were then relaxed again in a cell of 324 atoms (18.9 Å), whose energies are given. The potential has no notion of charge. The interstitial can rest in several forms. Form A is a pair of S atoms 2.05 Å apart that share one S site. Form B, which is 0.56 eV higher, is at (0.14, 0.29, 0.40), with 1 Hf at 2.43 Å and 1 S at 1.99 Å. Energies are counted from the interstitial's lowest form. The interstitial's lowest hops are one from form A to form B, in which 3 atoms move together, by 3.30, 1.51 and 1.09 Å, with its saddle at 0.66 eV; one from form A to form B, in which 2 atoms move together, by 2.63 and 1.09 Å, at 0.66 eV; one from form A to form B, in which 3 atoms move together, by 3.22, 1.51 and 1.08 Å, at 0.66 eV; one from form A to form B, in which 2 atoms move together, by 1.73 and 1.08 Å, at 0.67 eV; one from form A to form A, in which 3 atoms move together, by 1.58, 1.09 and 1.08 Å, at 0.67 eV. Of 40 candidate hops, 11 were followed to a saddle. The search dropped 16 of the 40 beforehand, for lying over about 5 eV halfway or for sliding to another resting place. As the potential relaxes them, without DFT, the hops that it followed to a saddle cross the crystal in the ab plane at 0.66 eV, which is at best an upper limit. That figure doesn't count as a value. Halfway along, and roughly relaxed by the potential in the smaller cell, one hop whose saddle wasn't reached lies at 0.14 eV. The search broke down there, so that is no result. The search was then repeated with PET-OMat as the potential. As the potential relaxes them, without DFT, the hops that it followed to a saddle cross the crystal in the ab plane at 0.64 eV, which is at best an upper limit. That figure doesn't count as a value. Halfway along, and roughly relaxed by the potential in the smaller cell, one hop whose saddle wasn't reached lies at 0.33 eV. The search broke down there, so that is no result. Every barrier, place, length and energy here, but the perfect crystal's, comes from structures that the learned potential relaxed and DFT didn't. Fixed settings of the search for hops, unless a run says otherwise: BFGS relaxes the defect's forms to 0.015 eV/Å or for 150 steps, whichever comes first. Each hop is first relaxed halfway along, in up to 5 of the roomiest ways past the atoms in between. Only hops that may bear on a barrier, and a few more, get a band, by one of those ways. Another way gets one only if its middle lies below that band's top, so a lower way can be missed. A band starts with 5 to 9 images between its ends, and has springs of 1 eV/Å² and the improved tangent. FIRE moves it to 0.3 eV/Å or for 25 steps, and then, with its top image climbing and looser limits for the others, to 0.04 eV/Å or for 80 steps. A band that passes a resting place is split there. A top image that hasn't settled is then moved on its own, by BFGS. A hop is given up if its ends relax to other places, if over 0.12 eV/Å is left on its top image, or if an atom jumps over 2.2 Å between images. In a larger cell BFGS relaxes each form and saddle to 0.01 eV/Å or for 110 steps, with a saddle kept from moving along its unstable mode, or along its band if none is found. It counts as lost there if its fastest atom's distance to one of its 4 nearest neighbours changes by over 0.3 Å. Any band still running 120 minutes into the search is stopped, and so is any relaxation at 180 minutes. Fixed settings of the denser bands in PET-MAD: up to 12 hops that still have no saddle, and may decide the easiest path or the barrier that was asked for, get such bands from two starts, and keep the lower. Those have 7 to 35 images between their ends, whatever number the run has set, and springs of 5 eV/Å². FIRE moves them whole for up to 250 steps, and only then do their top images climb, by BFGS. They are given up 220 minutes into the search, and in this potential the search's other two limits on time are 180 minutes longer than usual. Within one search, any second potential only recalculates the energies, with no atom moved, and its figures aren't given here.", "The remaining notes are on the crystal's structure and ground state.", "The crystal's relaxation began in space group P-3m1 with 9 atoms in the primitive cell, and ended within 0.03 Å of a smaller cell in that group.", "Only estimates put some other structures of this formula higher, so one may still be lower. They rest on stored DFT results in the DFT code's r²SCAN, shifted by a fit to the scale of the DFT code's r²SCAN+rVV10. Only the shift depends on structures that a learned potential relaxed."]}, "run_times": {"this_calculation": ["The learned potential PET-MAD, relaxations and nudged elastic bands for an interstitial's hops, then single points of the smaller cell in PET-OMat (55 atoms, at least 11 paths, minima and saddles relaxed again with 325 atoms): 89 min on 16 vCPUs (Intel Xeon).", "The learned potential PET-OMat, relaxations and nudged elastic bands for an interstitial's hops, then single points of the smaller cell in PET-MAD (55 atoms, at least 11 paths, minima and saddles relaxed again with 325 atoms): 45 min on 16 vCPUs (Intel Xeon).", "Together these used 36 vCPU-hours."]}}